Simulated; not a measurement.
{"formula": "Fr2TeSe8", "space_group": "P-1", "property": "orbital make-up of the electronic states", "method": {"name": "r²SCAN+rVV10, with Löwdin's projections of the states", "program": "our DFT code", "known_error": "In our tests on 61 crystals, our DFT code and VASP agreed within 0.05 eV on a centre and 1 point on a share nine times in ten, but another choice of orbitals often changes a share by 10 to 60% of itself, and typically moves a centre by 0.1 eV, or by 0.3 for an early metal's d and 0.7 for a metal's p."}, "notes": ["Our DFT code projects the states on free atoms' orbitals, made orthogonal by Löwdin's method, and our own script averages over energy, so counts and shares are approximate.", "A shell's centre is the mean energy of the middle 80% of its filled states, over all its element's atoms, and its marks are the means around their 10% and 90% points. Its count includes its share of the bonds, so a formally empty shell has one too.", "Energies are from the valence-band top, and states are counted down to −17 eV. A shell may have gaps between its marks, so its centre is a mean and needn't be a level. Weight in a distant band can pull a mark far out, and the centre too.", "The shares of the highest filled and the lowest empty state are means over any states that are degenerate with them. Those within 0.3 eV can differ, since a flatter band nearby can outweigh that state.", "The rest of the states lies in shells that aren't named, such as most elements' outer s, or in no orbital, as between the atoms. Most metals' empty p shells aren't projected on, so their neighbours' counts and shares take in part of that weight.", "These states are calculated without spin–orbit coupling, which would split Se 4p and Te 5p.", "The remaining notes are on the crystal's structure and ground state.", "Nearly all the compounds of Fr from which the hull is built are copies of like elements' compounds, so a missing competing phase is likelier than usual."], "caution": "The crystal's structure or ground state is in some doubt; see the notes after the results.", "structure": {"cell": {"a": 5.487, "b": 6.821, "c": 10.585, "alpha": 78.24, "beta": 86.41, "gamma": 82.25}, "sites": [["Fr", "2i", 0.3668, 0.7088, 0.7394], ["Te", "1a", 0, 0, 0], ["Se", "2i", 0.1518, 0.8763, 0.3811], ["Se", "2i", 0.1329, 0.353, 0.5543], ["Se", "2i", 0.1602, 0.3691, 0.0304], ["Se", "2i", 0.3509, 0.8259, 0.186]], "relaxed_in": "r²SCAN+rVV10", "starting_structure": "a guess, made by putting other elements into another crystal's structure, with its cell estimated from like compounds, by learned potentials and a fit to DFT's volumes"}, "values": {"filled_shells": {"Te 5s": {"electrons_per_atom": 2.0, "centre_eV": -11.04, "lower_mark_eV": -13.5, "upper_mark_eV": -5.2}, "Te 5p": {"electrons_per_atom": 3.8, "centre_eV": -3.1, "lower_mark_eV": -7.1, "upper_mark_eV": -1.0}, "Se 4p": {"electrons_per_atom": 4.3, "centre_eV": -3.62, "lower_mark_eV": -7.6, "upper_mark_eV": -1.2}}, "shares_within_0.3_eV_of_the_valence_band_top_percent": {"Se 4p": 81, "Te 5p": 14, "Te 5s": 1, "the rest": 3}, "shares_within_0.3_eV_of_the_conduction_band_bottom_percent": {"Se 4p": 81, "Te 5p": 5, "the rest": 14}, "shares_of_the_highest_filled_state_percent": {"Se 4p": 78, "Te 5p": 20, "the rest": 2}, "shares_of_the_lowest_empty_state_percent": {"Se 4p": 77, "Te 5p": 9, "the rest": 14}}, "ground_state": {"method": "r²SCAN+rVV10", "program": "our DFT code", "energy_above_hull_meV_per_atom": 47, "magnetic_order": "none"}, "notes_on_the_results": {"notes": ["The remaining notes are on the crystal's structure and ground state.", "The crystal's relaxation moved far from the starting structure.", "In r²SCAN+rVV10, a gap as narrow as this crystal's is often half the real one, or less."]}, "run_times": {"this_property": ["Our DFT code, r²SCAN+rVV10 single point with density of states (11 atoms, 90 k-points, 540-point k-mesh for the density of states): 1.7 min on 16 vCPUs (Intel Xeon)."]}}